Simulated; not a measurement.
{"material": "P6₃/m Nb₃Te₄(10-10) on Pnma CaTiO₃(100)", "family": "metals on semiconductors and insulators", "design": {"substrate": "CaTiO3", "film": "Nb3Te4", "fit": 1}, "method": "One abrupt interface between two stoichiometric slabs in vacuum, at 0 K, with the film strained to the substrate. Indices are on the axes of each space group's standard setting. Each crystal was relaxed beforehand in r²SCAN+rVV10 in VASP. The learned potential PET-MAD ranked its faces and endings, and with D3 chose the arrangement, and but for magnetic metals and some other magnets set the film's thinning and inner displacements and each slab's far face, which DFT holds as they are. r²SCAN+rVV10 in our DFT code (PAW, 480 eV, dipole correction) relaxed up to 6 Å on each side of the interface, and the same atoms of each slab alone, for up to three pairs of endings. The values are those of the pair with the highest work of separation less the cost of its two cuts, which is the potential's less what the bare slabs gain in DFT. Band edges are those of the unstrained bulk crystals in HSE06, plus any spin–orbit shift from r²SCAN in VASP, lined up by the atoms' potentials in each slab's middle, and followed to the interface along any field there.", "check_against_measurements": {"summary": "The barriers were compared with published measurements on 249 pairs, whatever face was measured and with a pair's two barriers related by its measured gap, and were 0.45 eV off for electrons and 0.53 for holes (root mean square), with the largest misses on wide gaps. Their differences between two substrates under one metal beat predicting none, though for electrons only narrowly without the gaps of over 5 eV, but those between two metals on one substrate didn't: they were 0.44 eV off against 0.38, though 70% of those measured at 0.2 eV or more had the right sign. The works were compared with those of 62 pairs, mostly from liquid drops on ceramics or glass and then raised by 28% (the median by which the solid metals' calculated surface energies exceed their liquids' measured surface tensions), and were 0.76 J/m² too high on average, most of all on nitrides, SiC and diamond, and their differences were worse than predicting none (1.04 against 0.54 J/m²). The dipole is unchecked. Where two metals' barriers were calculated to differ by 0.65 eV or more, the measured difference was typically a third of that, so a ranking of metals is the calculation's, and may not hold in real contacts. The 25 electron barriers that were calculated at 0.6 eV or less, with 1.5 eV or more for holes, were 0.5 eV too low on average. About a fifth of the library was added after this comparison: most of its magnets, ordered alloys and semimetals, every crystal of over 24 atoms, and those with Pr, Nd or a noble gas. Eleven electron barriers with those metals, seven of them Cr's, were then 0.77 eV off, or 0.43 without Cr on BN, which was 2.2 eV too low. Three more were stopped unfinished.", "properties": {"electron barrier": {"bar": "missed, with an error in a change of substrate of 0.63 eV, against a bar of 0.40 and 1.31 for predicting no change", "least_change_taken_as_resolved": "0.65 eV"}, "hole barrier": {"bar": "missed, with an error in a change of substrate of 0.80 eV, against a bar of 0.40 and 1.71 for predicting no change", "least_change_taken_as_resolved": "0.8 eV"}}, "failed": {"a barrier's change between two metals on one substrate": "an error of 0.44 eV, against a bar of 0.40 and 0.38 for predicting no change", "work of separation": "an error in a change of 1.04 J/m², against a bar of 0.45 and 0.54 for predicting no change"}}, "known_limit": "Against measurements of liquid metals on crystals with a gap, this method's works of separation did worse than predicting no change. They are those of ideal, clean faces, and can be many times the measured ones, above all on diamond, SiC and nitrides.", "warnings": ["Nothing tests how far the two crystals would react in time, or whether this interface could be grown. Other faces, endings or oxygen contents can give very different values."], "caution": "Some of these results are doubtful; see the notes after them.", "substrate": {"formula": "CaTiO3", "space_group": "Pnma", "lattice_lengths_A": [5.444, 7.62, 5.363], "face": "(100)", "cells_in_the_ending": 1, "outer_planes_before_relaxing": "O₂, CaTi₂O at 1.1 Å, CaO at 1.3 Å, O₂ at 2.3 Å", "on_the_relaxed_bare_face": "each element's outermost atom lies at a depth of 0.0 Å for O, 0.8 Å for Ca and 1.0 Å for Ti", "hse06_gap_eV": 3.93, "r2scan_rvv10_gap_without_spin_orbit_coupling_eV": 2.82, "spin_orbit_coupling_included": false, "bare_ionisation_energy_eV": 7.64, "bare_electron_affinity_eV": 3.71}, "film": {"formula": "Nb3Te4", "space_group": "P6_3/m", "lattice_lengths_A": [10.752, 10.752, 3.648], "face": "(10-10)", "cells_in_the_ending": 1, "outer_planes_before_relaxing": "Nb, Te at 0.3 Å, Te at 1.5 Å, Nb at 1.9 Å", "on_the_relaxed_bare_face": "each element's outermost atom lies at a depth of 0.0 Å for Nb and 0.0 Å for Te", "note": "The lattice lengths are the unstrained crystal's, and the bare levels the strained film's.", "bare_work_function_eV": 3.79}, "fit": "2 cells of Nb₃Te₄(10-10) on 2 of CaTiO₃(100), with [0001] along [010], in 81.7 Å² and 196 atoms; the film is strained by +4.4% and −0.2% in the plane and −2.4% along its normal", "values": {"electron_barrier_eV": 0.26, "hole_barrier_eV": 3.66, "work_of_separation_J_per_m2": 1.32, "shortest_distance_across_A": 1.91, "interface_dipole_eV": -0.18}, "standard_errors": {"electron_barrier_eV": 0.2, "hole_barrier_eV": 0.2, "interface_dipole_eV": 0.2}, "definitions": {"electron_barrier_eV": "The substrate's conduction edge less the Fermi level.", "hole_barrier_eV": "The Fermi level less the substrate's valence edge.", "work_of_separation_J_per_m2": "The energy to part the interface into two relaxed slabs, with the film still strained.", "shortest_distance_across_A": "The shortest distance between an atom of the substrate and one of the film.", "interface_dipole_eV": "How far joining raises the film's levels against the substrate's, from where a common vacuum level puts them.", "standard_errors": "Rough allowances for tied endings, a field in a slab, charge in r²SCAN's bands or a semimetal's gap on the k-mesh. They aren't statistical, and leave out the method's own error."}, "search": ["the learned potential PET-MAD, with D3's dispersion, relaxed 32 placings of 2 pairs of endings, and has a work of separation of 1.43 J/m² for this one", "CaTiO₃ ends, before relaxing and in one cell of its face, in O₂, CaTi₂O at 1.1 Å, CaO at 1.3 Å, O₂ at 2.3 Å", "Nb₃Te₄ ends, before relaxing and in one cell of its face, in Nb, Te at 0.3 Å, Te at 1.5 Å, Nb at 1.9 Å"], "other_endings": ["in the same DFT with Nb₃Te₄ ending in Te, Te₂ at 0.6 Å, Nb at 1.1 Å, Nb₂ at 2.1 Å, which ranks 0.96 J/m² behind: electron barrier 0.38 eV, hole barrier 3.54 eV, dipole +0.64 eV and work of separation 0.36 J/m², with a bare work function of 4.73 eV for Nb₃Te₄ and Nb–O nearest across (its joined cell's furthest atom, of Nb, moved 0.56 Å; less sure, for charge in r²SCAN's own bands)"], "bonding": "shortest distance across 1.91 Å (Nb–O, the film's atom first); contacts within 1.17 times their covalent radii and 0.7 Å of both atoms' shortest: Nb–O 2.4 per nm² at 1.91–1.94 Å, Te–Ti 2.4 per nm² at 3.11–3.29 Å, Te–Ca 2.4 per nm² at 3.45–3.60 Å", "structure": {"cell_A": [[0.0, 7.62, 0.0], [-10.725, 0.0, 0.0], [0.0, 0.0, 50.4]], "symbols": "O O Ca O Ti Ti O Ca O O O O Ca O Ti Ti O Ca O O O O Ca O Ti Ti O Ca O O O O Ca O Ti Ti O Ca O O O O Ca O Ti Ti O Ca O O O O Ca O Ti Ti O Ca O O O O Ca O Ti Ti O Ca O O O O Ca O Ti Ti O Ca O O O O Ca O Ti Ti O Ca O O O O Ca O Ti Ti O Ca O O O O Ca O Ti Ti O Ca O O O O Ca O Ti Ti O Ca O O O O Ca O Ti Ti O Ca O O O O Ca O Ti Ti O Ca O O Te Te Te Nb Nb Nb Nb Te Te Te Nb Te Te Nb Te Te Te Nb Nb Nb Nb Te Te Te Nb Te Te Nb Te Te Te Nb Nb Nb Nb Te Te Te Nb Te Te Nb Te Te Te Nb Nb Nb Nb Te Te Te Nb Te Te Nb", "substrate_atoms": 140, "positions_from_the_learned_potential_A": [[-1.7, 3.72, 6.99], [-1.7, 0.1, 6.99], [-2.67, 5.72, 7.75], [-5.0, 1.91, 7.64], [-5.59, 0.08, 7.94], [-5.59, 3.74, 7.94], [-0.07, 5.72, 7.87], [-2.77, 1.91, 8.06], [-3.71, 4.03, 9.01], [-3.71, 7.4, 9.01], [-1.03, 3.55, 9.56], [-1.03, 0.26, 9.56], [-5.33, 5.72, 10.4], [-3.07, 1.91, 10.54], [-2.76, 7.62, 10.6], [-2.76, 3.82, 10.6], [-2.29, 5.72, 10.7], [-0.09, 1.91, 10.92], [-4.24, 4.12, 11.77], [-4.24, 7.31, 11.77], [-1.56, 3.51, 12.21], [-1.56, 0.3, 12.21], [-2.73, 5.72, 13.13], [-4.95, 1.9, 13.25], [-5.36, 0.0, 13.35], [-5.36, 3.81, 13.35], [-0.41, 5.72, 13.45], [-2.64, 1.9, 13.58], [-3.8, 4.11, 14.5], [-3.8, 7.32, 14.5], [-1.12, 3.51, 14.93], [-1.12, 0.3, 14.93], [-5.32, 5.72, 15.85], [-3.09, 1.9, 15.98], [-2.68, 0.0, 16.08], [-2.68, 3.81, 16.08], [-2.27, 5.72, 16.17], [-0.04, 1.9, 16.3], [-4.24, 4.11, 17.22], [-4.24, 7.32, 17.22], [-1.56, 3.51, 17.65], [-1.56, 0.3, 17.65], [-2.73, 5.72, 18.57], [-4.95, 1.9, 18.7], [-5.36, 0.0, 18.8], [-5.36, 3.81, 18.8], [-0.41, 5.72, 18.9], [-2.64, 1.9, 19.02], [-3.79, 4.11, 19.98], [-3.8, 7.32, 19.98], [-1.13, 3.54, 20.44], [-1.14, 0.28, 20.44], [-5.34, 5.71, 21.24], [-3.05, 1.91, 21.48], [-2.66, 7.6, 21.54], [-2.67, 3.81, 21.53], [-2.29, 5.72, 21.72], [-0.04, 1.9, 21.7], [-4.35, 4.08, 22.59], [-4.35, 7.35, 22.59], [-1.66, 3.56, 23.28], [-1.66, 0.26, 23.27], [-2.64, 5.72, 24.22], [-5.33, 1.91, 24.21], [-5.24, 7.53, 24.17], [-5.23, 3.9, 24.18], [-0.32, 5.72, 24.39], [-2.83, 1.9, 24.7], [-3.83, 3.94, 25.22], [-3.83, 7.49, 25.22], [-7.07, 3.72, 6.99], [-7.07, 0.1, 6.99], [-8.03, 5.72, 7.75], [-10.36, 1.91, 7.64], [-0.23, 0.08, 7.94], [-0.23, 3.74, 7.94], [-5.43, 5.72, 7.87], [-8.14, 1.91, 8.06], [-9.08, 4.03, 9.01], [-9.08, 7.4, 9.01], [-6.4, 3.55, 9.56], [-6.4, 0.26, 9.56], [-10.69, 5.72, 10.4], [-8.43, 1.91, 10.54], [-8.12, 7.62, 10.6], [-8.12, 3.82, 10.6], [-7.65, 5.72, 10.7], [-5.45, 1.91, 10.92], [-9.61, 4.12, 11.77], [-9.61, 7.31, 11.77], [-6.92, 3.51, 12.21], [-6.92, 0.3, 12.21], [-8.09, 5.72, 13.13], [-10.32, 1.9, 13.25], [0.0, 0.0, 13.35], [0.0, 3.81, 13.35], [-5.77, 5.72, 13.45], [-8.0, 1.9, 13.58], [-9.17, 4.11, 14.5], [-9.17, 7.32, 14.5], [-6.48, 3.51, 14.93], [-6.48, 0.3, 14.93], [-10.68, 5.72, 15.85], [-8.45, 1.9, 15.98], [-8.04, 0.0, 16.08], [-8.04, 3.81, 16.08], [-7.64, 5.72, 16.17], [-5.41, 1.9, 16.3], [-9.6, 4.11, 17.22], [-9.6, 7.32, 17.22], [-6.92, 3.51, 17.65], [-6.92, 0.3, 17.65], [-8.09, 5.72, 18.57], [-10.32, 1.9, 18.7], [0.0, 0.0, 18.8], [0.0, 3.81, 18.8], [-5.77, 5.72, 18.9], [-8.0, 1.9, 19.02], [-9.19, 4.09, 19.94], [-9.19, 7.34, 19.94], [-6.49, 3.5, 20.4], [-6.49, 0.31, 20.39], [-10.68, 5.71, 21.22], [-8.46, 1.91, 21.49], [-8.0, 0.0, 21.5], [-8.0, 3.81, 21.5], [-7.7, 5.72, 21.56], [-5.37, 1.9, 21.74], [-9.71, 4.09, 22.63], [-9.72, 7.35, 22.61], [-7.05, 3.63, 23.12], [-7.05, 0.19, 23.11], [-8.08, 5.71, 23.95], [-10.48, 1.91, 24.15], [-10.71, 7.58, 24.12], [-10.71, 3.84, 24.13], [-5.85, 5.72, 24.43], [-8.1, 1.91, 24.19], [-8.96, 3.92, 25.24], [-8.97, 7.51, 25.18], [-6.23, 3.81, 43.41], [-9.55, 1.9, 43.09], [-2.79, 1.9, 42.98], [-0.84, 3.81, 42.24], [-5.61, 1.9, 41.49], [-8.09, 3.8, 41.37], [-1.96, 1.9, 40.29], [-10.67, 3.81, 39.69], [-4.15, 3.81, 39.89], [-7.45, 1.9, 39.43], [-4.92, 1.9, 37.8], [-2.18, 1.91, 37.38], [-6.34, 3.8, 36.31], [-3.6, 3.81, 35.89], [-0.99, 3.85, 34.37], [-4.27, 1.9, 33.8], [-8.47, 1.93, 33.83], [-6.45, 3.82, 33.34], [-0.43, 1.93, 32.39], [-2.74, 3.78, 32.21], [-7.42, 1.93, 31.26], [-5.41, 3.81, 30.76], [-9.64, 3.82, 30.75], [-2.2, 1.87, 30.25], [-10.37, 1.83, 28.72], [-7.47, 1.9, 28.24], [-1.06, 3.79, 27.2], [-9.06, 3.85, 27.14], [-6.23, 7.62, 43.41], [-9.55, 5.71, 43.09], [-2.79, 5.71, 42.98], [-0.84, 0.0, 42.24], [-5.61, 5.71, 41.49], [-8.09, 7.61, 41.37], [-1.96, 5.71, 40.29], [-10.67, 7.62, 39.69], [-4.15, 7.62, 39.89], [-7.45, 5.71, 39.43], [-4.92, 5.71, 37.8], [-2.18, 5.72, 37.38], [-6.34, 7.61, 36.31], [-3.6, 0.0, 35.89], [-0.99, 0.04, 34.37], [-4.27, 5.71, 33.8], [-8.47, 5.74, 33.83], [-6.45, 0.01, 33.34], [-0.43, 5.74, 32.39], [-2.74, 7.59, 32.21], [-7.42, 5.7, 31.27], [-5.43, 0.0, 30.77], [-9.6, 0.0, 30.82], [-2.21, 5.71, 30.25], [-10.4, 5.79, 28.72], [-7.45, 5.72, 28.3], [-1.08, 0.03, 27.11], [-9.05, 7.58, 27.1]], "relaxed_positions_A": [[-1.7, 3.72, 6.99], [-1.7, 0.1, 6.99], [-2.67, 5.72, 7.75], [-5.0, 1.91, 7.64], [-5.59, 0.08, 7.94], [-5.59, 3.74, 7.94], [-0.07, 5.72, 7.87], [-2.77, 1.91, 8.06], [-3.71, 4.03, 9.01], [-3.71, 7.4, 9.01], [-1.03, 3.55, 9.56], [-1.03, 0.26, 9.56], [-5.33, 5.72, 10.4], [-3.07, 1.91, 10.54], [-2.76, 7.62, 10.6], [-2.76, 3.82, 10.6], [-2.29, 5.72, 10.7], [-0.09, 1.91, 10.92], [-4.24, 4.12, 11.77], [-4.24, 7.31, 11.77], [-1.56, 3.51, 12.21], [-1.56, 0.3, 12.21], [-2.73, 5.72, 13.13], [-4.95, 1.9, 13.25], [-5.36, 0.0, 13.35], [-5.36, 3.81, 13.35], [-0.41, 5.72, 13.45], [-2.64, 1.9, 13.58], [-3.8, 4.11, 14.5], [-3.8, 7.32, 14.5], [-1.12, 3.51, 14.93], [-1.12, 0.3, 14.93], [-5.32, 5.72, 15.85], [-3.09, 1.9, 15.98], [-2.68, 0.0, 16.08], [-2.68, 3.81, 16.08], [-2.27, 5.72, 16.17], [-0.04, 1.9, 16.3], [-4.24, 4.11, 17.22], [-4.24, 7.32, 17.22], [-1.56, 3.51, 17.65], [-1.56, 0.3, 17.65], [-2.73, 5.72, 18.57], [-4.95, 1.9, 18.7], [-5.36, 0.0, 18.8], [-5.36, 3.81, 18.8], [-0.41, 5.72, 18.9], [-2.64, 1.9, 19.02], [-3.79, 4.12, 19.97], [-3.8, 7.31, 19.96], [-1.13, 3.53, 20.44], [-1.13, 0.28, 20.43], [-5.33, 5.72, 21.24], [-3.06, 1.91, 21.47], [-2.65, 7.62, 21.55], [-2.66, 3.82, 21.54], [-2.29, 5.71, 21.72], [-0.04, 1.9, 21.72], [-4.34, 4.08, 22.59], [-4.34, 7.35, 22.59], [-1.65, 3.54, 23.28], [-1.65, 0.28, 23.25], [-2.62, 5.72, 24.22], [-5.33, 1.91, 24.24], [-5.23, 7.53, 24.19], [-5.23, 3.9, 24.19], [-0.3, 5.71, 24.35], [-2.83, 1.9, 24.71], [-3.81, 3.96, 25.2], [-3.82, 7.47, 25.2], [-7.07, 3.72, 6.99], [-7.07, 0.1, 6.99], [-8.03, 5.72, 7.75], [-10.36, 1.91, 7.64], [-0.23, 0.08, 7.94], [-0.23, 3.74, 7.94], [-5.43, 5.72, 7.87], [-8.14, 1.91, 8.06], [-9.08, 4.03, 9.01], [-9.08, 7.4, 9.01], [-6.4, 3.55, 9.56], [-6.4, 0.26, 9.56], [-10.69, 5.72, 10.4], [-8.43, 1.91, 10.54], [-8.12, 7.62, 10.6], [-8.12, 3.82, 10.6], [-7.65, 5.72, 10.7], [-5.45, 1.91, 10.92], [-9.61, 4.12, 11.77], [-9.61, 7.31, 11.77], [-6.92, 3.51, 12.21], [-6.92, 0.3, 12.21], [-8.09, 5.72, 13.13], [-10.32, 1.9, 13.25], [0.0, 0.0, 13.35], [0.0, 3.81, 13.35], [-5.77, 5.72, 13.45], [-8.0, 1.9, 13.58], [-9.17, 4.11, 14.5], [-9.17, 7.32, 14.5], [-6.48, 3.51, 14.93], [-6.48, 0.3, 14.93], [-10.68, 5.72, 15.85], [-8.45, 1.9, 15.98], [-8.04, 0.0, 16.08], [-8.04, 3.81, 16.08], [-7.64, 5.72, 16.17], [-5.41, 1.9, 16.3], [-9.6, 4.11, 17.22], [-9.6, 7.32, 17.22], [-6.92, 3.51, 17.65], [-6.92, 0.3, 17.65], [-8.09, 5.72, 18.57], [-10.32, 1.9, 18.7], [0.0, 0.0, 18.8], [0.0, 3.81, 18.8], [-5.77, 5.72, 18.9], [-8.0, 1.9, 19.02], [-9.18, 4.09, 19.93], [-9.18, 7.34, 19.91], [-6.48, 3.49, 20.38], [-6.49, 0.32, 20.38], [-10.68, 5.71, 21.23], [-8.46, 1.91, 21.47], [-8.01, 0.0, 21.5], [-8.0, 3.81, 21.49], [-7.7, 5.71, 21.53], [-5.39, 1.9, 21.76], [-9.69, 4.09, 22.63], [-9.71, 7.34, 22.58], [-7.03, 3.62, 23.1], [-7.03, 0.2, 23.08], [-8.07, 5.7, 23.93], [-10.44, 1.91, 24.14], [-10.67, 7.59, 24.15], [-10.69, 3.84, 24.15], [-5.86, 5.72, 24.43], [-8.07, 1.91, 24.19], [-8.94, 3.91, 25.25], [-8.93, 7.51, 25.12], [-6.26, 3.81, 43.48], [-9.58, 1.9, 43.16], [-2.82, 1.91, 43.05], [-0.86, 3.82, 42.31], [-5.64, 1.91, 41.56], [-8.11, 3.81, 41.45], [-1.99, 1.91, 40.36], [-10.69, 3.81, 39.76], [-4.18, 3.81, 39.96], [-7.47, 1.9, 39.5], [-4.95, 1.9, 37.87], [-2.21, 1.92, 37.46], [-6.37, 3.8, 36.38], [-3.62, 3.82, 35.96], [-1.02, 3.85, 34.44], [-4.3, 1.9, 33.87], [-8.49, 1.94, 33.9], [-6.48, 3.82, 33.42], [-0.45, 1.93, 32.46], [-2.76, 3.79, 32.29], [-7.42, 1.92, 31.34], [-5.43, 3.81, 30.84], [-9.66, 3.82, 30.77], [-2.21, 1.86, 30.31], [-10.41, 1.74, 28.73], [-7.53, 1.9, 28.29], [-1.1, 3.79, 27.24], [-9.12, 3.85, 27.14], [-6.26, 7.62, 43.48], [-9.58, 5.71, 43.16], [-2.82, 5.72, 43.05], [-0.86, 0.01, 42.31], [-5.64, 5.72, 41.56], [-8.11, 7.62, 41.45], [-1.99, 5.72, 40.36], [-10.69, 7.62, 39.76], [-4.18, 7.62, 39.96], [-7.47, 5.71, 39.5], [-4.95, 5.71, 37.87], [-2.21, 5.73, 37.46], [-6.37, 7.61, 36.38], [-3.62, 0.01, 35.96], [-1.02, 0.04, 34.44], [-4.3, 5.71, 33.87], [-8.49, 5.75, 33.9], [-6.48, 0.01, 33.42], [-0.45, 5.74, 32.46], [-2.76, 7.6, 32.29], [-7.42, 5.71, 31.34], [-5.44, 0.0, 30.84], [-9.62, 0.02, 30.88], [-2.21, 5.73, 30.31], [-10.43, 5.89, 28.74], [-7.54, 5.74, 28.36], [-1.11, 0.03, 27.03], [-9.08, 7.59, 27.05]], "largest_force_eV_per_A": 0.069}, "notes_on_the_results": {"warnings": ["The Fermi level has reached r²SCAN's own conduction band, whose carriers hold it back, so the barriers are less sure. The edges are read just behind the relaxed atoms."]}, "run_times": ["structure search with the learned potential PET-MAD and D3 (196 atoms): 367 s on 16 vCPUs (AMD EPYC).", "r²SCAN+rVV10 potentials and edges of a bulk crystal in our DFT code (20 atoms): 10 s on 16 vCPUs (AMD EPYC).", "HSE06 band edges of a bulk crystal in our DFT code (20 atoms): 12 s on 60 vCPUs (AMD EPYC).", "r²SCAN+rVV10 relaxation of a slab in our DFT code, 5 runs (56 to 196 atoms): 71 to 933 s each on 16 vCPUs (AMD EPYC).", "r²SCAN+rVV10 single point of a slab in our DFT code, 2 runs (196 atoms): 250 to 328 s each on 60 vCPUs (AMD EPYC, Intel Xeon).", "r²SCAN+rVV10 single point of a slab in our DFT code, 3 runs (56 to 140 atoms): 48 to 391 s each on 16 vCPUs (AMD EPYC)."]}